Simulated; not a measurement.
{"formula": "KYNb6F18", "space_group": "R3", "property": "Bader charges", "method": {"name": "r²SCAN, with Bader's analysis of the density", "program": "our DFT code", "known_error": "In our tests on over 100 crystals, our DFT code's and VASP's mean charges of an element differed by 0.01 e in the median, and by about 0.3 e at most, in perchlorates, where our DFT code's match a calculation with all the electrons."}, "notes": ["Sites are numbered by element in the order of the structure's list, and are given only where an element's atoms differ by 0.05 e or more.", "A Bader charge is not an oxidation state: in a salt it's usually smaller, and in an alloy it also counts how the atoms share the space.", "Our own script averages the atoms' charges, and gives any maximum of the density on a bond between two like atoms of a non-metal or metalloid to those atoms.", "The remaining notes are on the crystal's structure and ground state.", "The gap of a halide in r²SCAN is typically 25 to 35% too narrow, by our tests."], "values": {"mean_charges_e": {"K": 0.93, "Y": 2.42, "Nb": 1.68, "F": -0.75}, "charges_of_unlike_sites_e": {"F1": -0.78, "F2": -0.71, "F3": -0.73, "F4": -0.79, "F5": -0.73, "F6": -0.73}, "mean_basin_volumes_Å3": {"K": 20.1, "Y": 12.5, "Nb": 12.4, "F": 15.3}}, "structure": {"cell": {"a": 7.936, "c": 22.225}, "sites": [["K", "3a", 0, 0, -0.0089], ["Y", "3a", 0, 0, 0.2683], ["Nb", "9b", 0.0481, 0.2198, 0.8178], ["Nb", "9b", 0.1634, 0.7164, 0.3837], ["F", "9b", 0.0131, 0.2241, 0.2096], ["F", "9b", 0.0406, 0.2507, 0.4323], ["F", "9b", 0.0566, 0.2508, 0.6621], ["F", "9b", 0.1216, 0.6927, 0.992], ["F", "9b", 0.1444, 0.7231, 0.7635], ["F", "9b", 0.161, 0.7156, 0.5456]], "relaxed_in": "r²SCAN", "starting_structure": "a guess, made by putting other elements into another crystal's structure, and relaxing or resizing it with learned potentials"}, "ground_state": {"method": "r²SCAN", "program": "our DFT code", "energy_above_hull_meV_per_atom": 1, "magnetic_order": "none"}, "notes_on_the_results": {"notes": ["The basins leave out 5% of the cell, where the density is under 0.001 electrons per bohr³."]}, "run_times": {"this_property": ["Our DFT code, r²SCAN single point with Bader charges (26 atoms, 100 k-points): 19 s on 16 vCPUs (Intel Xeon)."]}}